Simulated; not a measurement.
{"series": "Pairs of an interstitial O with a defect on a site of Ga in β-Ga2O3, at the charge -1", "what_changes": "the partner", "about": "These values are gathered from the members' own records, and the series may have further members that aren't given here. A pair of members is compared in the methods that have both. The methods disagree on it if two put it in opposite orders, each by more than any stated margin, and it's otherwise too close to tell if one is within that margin. Signs are counted likewise. A percentage is null where the mean size is within the margin. Agreement between methods doesn't show that they're right.", "quantities": [{"quantity": "the relaxation volume with the Fermi level tied to the valence band's edge, in Å³", "methods_and_checks": ["Plane-wave PAW DFT, from supercells' stresses, with each method on its own lattice. Against measurements, and as a share of their mean size, HSE06 missed the volumes of 12 dopants in Si, Ge, GaAs and diamond by 20% on average, the pressure shifts of 16 levels in Si, Ge, GaAs and InP by 19%, and the traceless dipoles of 6 defects in Si and diamond by 26%, with every clear sign right. Most of those levels' shifts are largely the band's own. No other host was checked, and so no oxide or nitride."], "members": [{"member": "Ge on a site of Ga", "HSE06": 10.9, "DD-r²SCAN": 10.3, "r²SCAN": 10.9}, {"member": "Hf on a site of Ga", "HSE06": 18.4, "DD-r²SCAN": 18.0, "r²SCAN": 18.4}, {"member": "Si on a site of Ga", "HSE06": 6.3, "DD-r²SCAN": 6.0, "r²SCAN": 6.4}, {"member": "Sn on a site of Ga", "HSE06": 12.5, "DD-r²SCAN": 12.1, "r²SCAN": 12.9}, {"member": "Ti on a site of Ga", "HSE06": 12.3, "DD-r²SCAN": 12.0, "r²SCAN": 12.7}, {"member": "Zr on a site of Ga", "HSE06": 18.9, "DD-r²SCAN": 18.6, "r²SCAN": 19.3}], "agreement": {"margin": 0.7, "all methods": {"on_each_member's_sign": {"agree": 6, "disagree": 0}, "on_each_pair's_order": {"agree": 13, "disagree": 0, "too_close_to_tell": 2}}, "DD-r²SCAN against HSE06": {"on_each_member's_sign": {"agree": 6, "disagree": 0}, "on_each_pair's_order": {"agree": 13, "disagree": 0, "too_close_to_tell": 2}, "mean_difference": -0.383, "mean_absolute_difference_as_percent_of_the_mean_size": 2.9, "mean_absolute_difference_in_changes_between_members_as_percent_of_their_mean_size": 2.2}, "r²SCAN against HSE06": {"on_each_member's_sign": {"agree": 6, "disagree": 0}, "on_each_pair's_order": {"agree": 13, "disagree": 0, "too_close_to_tell": 2}, "mean_difference": 0.217, "mean_absolute_difference_as_percent_of_the_mean_size": 1.6, "mean_absolute_difference_in_changes_between_members_as_percent_of_their_mean_size": 4.1}}}]}